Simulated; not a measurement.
{"material": "R3m BaTiO₃(11-20) on I4/mmm Dy₂O₂Te(103)", "family": "junctions of semiconductors and insulators", "design": {"substrate": "Dy2O2Te", "film": "BaTiO3 R3m", "fit": 1}, "method": "One abrupt interface between two stoichiometric slabs in vacuum, at 0 K, with the film strained to the substrate. Indices are on the axes of each space group's standard setting. Each crystal was relaxed beforehand in r²SCAN+rVV10 in VASP. The learned potential PET-MAD ranked its faces and endings, and with D3 chose the arrangement, and but for magnetic metals and some other magnets set the film's thinning and inner displacements and each slab's far face, which DFT holds as they are. r²SCAN+rVV10 in our DFT code (PAW, 480 eV, dipole correction) relaxed up to 6 Å on each side of the interface, and the same atoms of each slab alone, for up to three pairs of endings. The values are those of the pair with the highest work of separation less the cost of its two cuts, which is the potential's less what the bare slabs gain in DFT. Band edges are those of the unstrained bulk crystals in HSE06, plus any spin–orbit shift from r²SCAN in VASP, lined up by the atoms' potentials in each slab's middle, and followed to the interface along any field there.", "check_against_measurements": {"summary": "The valence offsets were compared with published measurements on 103 pairs, whatever face was measured, and the conduction offsets on 40, many of them derived from measured gaps. They were 0.91 and 0.93 eV off (root mean square). Half of the valence offsets were within 0.38 eV, but 19 missed by over 1 eV, and the worst by 3.9 eV. Sorted afterwards, those with a face that is said to be made neutral by a partly filled plane, or with a warning of a field, did no better than predicting no change, and those with a gap of over 6 eV were about 1.2 eV off. The work and the dipole are unchecked. About a fifth of the library was added after this comparison: most of its magnets, ordered alloys and semimetals, every crystal of over 24 atoms, and those with Pr, Nd or a noble gas.", "properties": {"valence offset": {"bar": "missed, with a mean error in a change of 0.92 eV, against a bar of 0.35 and 1.76 for predicting no change", "least_change_taken_as_resolved": "0.95 eV"}, "conduction offset": {"bar": "missed, with a mean error in a change of 0.70 eV, against a bar of 0.35 and 1.42 for predicting no change", "least_change_taken_as_resolved": "0.95 eV"}}}, "known_limit": "Where our DFT code holds a lanthanide's 4f shell in the core, it uses pslibrary's PAW files with an added f projector. That projector was set by agreement with VASP, so a repeat in VASP isn't wholly independent.", "warnings": ["The 4f electrons of Dy are held in the core, as for a trivalent atom, by pslibrary's PAW files with an added f projector that was set by agreement with VASP.", "Nothing tests how far the two crystals would react in time, or whether this interface could be grown. Other faces, endings or oxygen contents can give very different values."], "caution": "Some of these results are doubtful; see the notes after them.", "substrate": {"formula": "Dy2O2Te", "space_group": "I4/mmm", "lattice_lengths_A": [3.899, 3.899, 12.369], "face": "(103)", "cells_in_the_ending": 1, "outer_planes_before_relaxing": "O, Dy₂Te at 0.7 Å, O at 1.4 Å, O at 2.8 Å", "on_the_relaxed_bare_face": "each element's outermost atom lies at a depth of 0.0 Å for O, 0.6 Å for Te and 0.7 Å for Dy", "hse06_gap_eV": 1.67, "r2scan_rvv10_gap_without_spin_orbit_coupling_eV": 1.45, "spin_orbit_coupling_included": true, "bare_ionisation_energy_eV": 4.56, "bare_electron_affinity_eV": 2.9}, "film": {"formula": "BaTiO3", "space_group": "R3m", "lattice_lengths_A": [5.654, 5.654, 6.944], "face": "(11-20)", "cells_in_the_ending": 1, "outer_planes_before_relaxing": "O, BaTiO at 1.4 Å, O₂ at 2.8 Å (the cut goes through a plane of O₂, and leaves it partly filled, with O)", "on_the_relaxed_bare_face": "each element's outermost atom lies at a depth of 0.0 Å for O, 1.1 Å for Ba and 1.2 Å for Ti", "note": "The lattice lengths are the unstrained crystal's, and the bare levels the strained film's.", "hse06_gap_eV": 3.67, "r2scan_rvv10_gap_without_spin_orbit_coupling_eV": 2.6, "spin_orbit_coupling_included": true, "bare_ionisation_energy_eV": 7.12, "bare_electron_affinity_eV": 3.45}, "fit": "3 cells of BaTiO₃(11-20) on 2 of Dy₂O₂Te(103), with [1-10-1] along [010], in 66.4 Å² and 185 atoms; the film is strained by +0.2% and −2.6% in the plane and +1.6% along its normal", "values": {"valence_offset_eV": -2.85, "conduction_offset_eV": -0.85, "work_of_separation_J_per_m2": 1.42, "shortest_distance_across_A": 2.1, "interface_dipole_eV": -0.29, "alignment": "staggered (type II), with the lower conduction edge in BaTiO₃ and the higher valence edge in Dy₂O₂Te"}, "standard_errors": {}, "definitions": {"valence_offset_eV": "The film's valence edge less the substrate's.", "conduction_offset_eV": "The film's conduction edge less the substrate's.", "work_of_separation_J_per_m2": "The energy to part the interface into two relaxed slabs, with the film still strained.", "shortest_distance_across_A": "The shortest distance between an atom of the substrate and one of the film.", "interface_dipole_eV": "How far joining raises the film's levels against the substrate's, from where a common vacuum level puts them."}, "search": ["the learned potential PET-MAD, with D3's dispersion, relaxed 32 placings, and has a work of separation of 1.46 J/m² for this one", "Dy₂O₂Te ends, before relaxing and in one cell of its face, in O, Dy₂Te at 0.7 Å, O at 1.4 Å, O at 2.8 Å", "BaTiO₃ ends, before relaxing and in one cell of its face, in O, BaTiO at 1.4 Å, O₂ at 2.8 Å (the cut goes through a plane of O₂, and leaves it partly filled, with O)", "the potential has no spin, and was given Y in place of Dy"], "other_endings": [], "bonding": "shortest distance across 2.10 Å (Ti–O, the film's atom first); contacts within 1.17 times their covalent radii and 0.7 Å of both atoms' shortest: Ti–O 1.5 per nm² at 2.10 Å, O–Dy 6.0 per nm² at 2.18–2.65 Å, Ba–O 1.5 per nm² at 2.57 Å, Ba–Dy 1.5 per nm² at 3.65 Å, Ba–Te 4.5 per nm² at 3.65–3.68 Å", "structure": {"cell_A": [[3.899, 0.0, 0.0], [0.0, 17.023, 0.0], [0.0, 0.0, 56.0]], "symbols": "O Dy Te Dy O O Dy Te Dy O O Dy Te Dy O O Dy Te Dy O O Dy Te Dy O O Dy Te Dy O O Dy Te Dy O O Dy Te Dy O O Dy Te Dy O O Dy Te Dy O O Dy Te Dy O O Dy Te Dy O O Dy Te Dy O O Dy Te Dy O O Dy Te Dy O O Dy Te Dy O O Ba Ti O O O Ba Ti O O O Ba Ti O O O Ba Ti O O O Ba Ti O O O Ba Ti O O O Ba Ti O O O Ba Ti O O O Ba Ti O O O Ba Ti O O O Ba Ti O O O Ba Ti O O O Ba Ti O O O Ba Ti O O O Ba Ti O O O Ba Ti O O O Ba Ti O O O Ba Ti O O O Ba Ti O O O Ba Ti O O O Ba Ti O O", "substrate_atoms": 80, "positions_from_the_learned_potential_A": [[1.95, 6.58, 6.94], [1.95, 4.47, 7.72], [3.89, 1.75, 7.6], [3.9, 7.36, 7.66], [3.9, 5.29, 8.38], [1.95, 4.0, 9.84], [1.95, 1.83, 10.4], [1.95, 7.58, 10.44], [3.9, 4.77, 10.58], [3.9, 2.64, 11.19], [1.95, 1.29, 12.59], [0.0, 7.68, 13.26], [1.95, 4.88, 13.3], [3.9, 2.08, 13.34], [1.95, 8.47, 14.01], [0.0, 7.13, 15.43], [0.0, 5.0, 16.1], [1.95, 2.2, 16.13], [1.95, 7.92, 16.17], [1.95, 5.79, 16.84], [0.0, 4.45, 18.26], [0.0, 2.32, 18.93], [-0.0, 8.04, 18.97], [1.95, 5.24, 19.0], [1.95, 3.11, 19.67], [0.0, 1.77, 21.09], [1.95, 8.15, 21.76], [-0.0, 5.36, 21.8], [1.95, 2.56, 21.84], [1.95, 0.43, 22.51], [1.95, 7.67, 23.94], [1.95, 5.52, 24.6], [3.89, 2.66, 24.6], [3.9, 8.44, 24.69], [0.0, 6.36, 25.35], [1.95, 5.0, 26.66], [1.94, 2.88, 27.37], [3.89, 16.92, 27.42], [0.0, 5.77, 27.55], [3.89, 3.65, 27.98], [0.0, 15.09, 6.94], [3.9, 12.98, 7.72], [1.94, 10.26, 7.6], [1.95, 15.87, 7.66], [1.95, 13.8, 8.38], [0.0, 12.52, 9.84], [3.9, 10.35, 10.4], [0.0, 16.09, 10.44], [1.95, 13.28, 10.58], [1.95, 11.15, 11.19], [0.0, 9.81, 12.59], [1.95, 16.19, 13.26], [-0.0, 13.39, 13.3], [1.95, 10.6, 13.34], [-0.0, 16.98, 14.01], [1.95, 15.64, 15.43], [1.95, 13.51, 16.1], [-0.0, 10.71, 16.13], [3.9, 16.43, 16.17], [-0.0, 14.3, 16.84], [1.95, 12.96, 18.26], [1.95, 10.83, 18.93], [1.95, 16.55, 18.97], [3.9, 13.75, 19.0], [-0.0, 11.62, 19.67], [1.95, 10.28, 21.09], [0.0, 16.67, 21.76], [1.95, 13.87, 21.8], [3.9, 11.07, 21.84], [-0.0, 8.94, 22.51], [0.0, 16.08, 23.89], [3.9, 13.96, 24.52], [1.95, 11.18, 24.71], [1.95, 16.89, 24.67], [1.95, 14.71, 25.22], [3.9, 13.37, 26.78], [3.9, 11.35, 27.55], [1.94, 8.64, 27.74], [1.95, 14.27, 27.39], [1.95, 11.96, 28.46], [1.94, 2.6, 49.06], [3.89, 4.01, 47.99], [1.94, 1.39, 47.82], [3.89, 0.98, 47.92], [1.94, 2.51, 46.4], [1.94, 16.63, 46.47], [3.88, 1.16, 44.98], [1.93, 15.45, 45.04], [3.89, 3.92, 45.03], [1.94, 16.68, 43.62], [1.94, 2.49, 43.56], [3.88, 4.03, 42.15], [1.92, 1.28, 42.15], [0.0, 1.09, 42.15], [1.94, 2.49, 40.75], [1.94, 16.68, 40.68], [3.88, 1.19, 39.28], [1.92, 15.46, 39.28], [0.0, 3.92, 39.28], [1.94, 16.68, 37.87], [1.94, 2.49, 37.81], [3.88, 4.03, 36.41], [1.92, 1.28, 36.41], [0.0, 1.09, 36.41], [1.95, 2.54, 35.02], [1.94, 16.69, 34.94], [3.88, 1.15, 33.64], [1.93, 15.38, 33.58], [0.01, 3.97, 33.56], [1.95, 16.65, 32.18], [1.95, 2.55, 32.22], [3.89, 3.88, 30.55], [1.94, 1.29, 30.93], [3.9, 1.03, 30.92], [1.95, 2.29, 29.5], [1.94, 8.27, 49.06], [3.89, 9.68, 47.99], [1.94, 7.06, 47.82], [3.89, 6.65, 47.92], [1.94, 8.18, 46.4], [1.94, 5.28, 46.47], [3.88, 6.84, 44.98], [1.93, 4.1, 45.04], [3.89, 9.6, 45.03], [1.94, 5.33, 43.62], [1.94, 8.16, 43.56], [3.88, 9.7, 42.15], [1.92, 6.95, 42.15], [0.0, 6.76, 42.15], [1.94, 8.17, 40.75], [1.94, 5.33, 40.68], [3.88, 6.86, 39.28], [1.92, 4.11, 39.28], [0.0, 9.6, 39.28], [1.94, 5.33, 37.87], [1.94, 8.16, 37.81], [3.88, 9.7, 36.41], [1.92, 6.95, 36.41], [0.0, 6.76, 36.41], [1.94, 8.17, 34.99], [1.95, 5.35, 34.93], [3.88, 6.89, 33.54], [1.9, 4.08, 33.61], [3.89, 9.62, 33.49], [1.95, 5.36, 32.12], [1.93, 8.25, 32.0], [3.89, 9.58, 30.72], [1.96, 6.63, 30.74], [3.88, 6.87, 30.65], [1.92, 5.56, 29.3], [1.94, 13.95, 49.06], [3.89, 15.36, 47.99], [1.94, 12.74, 47.82], [3.89, 12.33, 47.92], [1.94, 13.86, 46.4], [1.94, 10.95, 46.47], [3.88, 12.51, 44.98], [1.93, 9.78, 45.04], [3.89, 15.27, 45.03], [1.94, 11.0, 43.62], [1.94, 13.84, 43.56], [3.88, 15.37, 42.15], [1.92, 12.63, 42.15], [0.0, 12.44, 42.15], [1.94, 13.84, 40.75], [1.94, 11.0, 40.68], [3.88, 12.54, 39.28], [1.92, 9.79, 39.28], [0.0, 15.27, 39.28], [1.94, 11.0, 37.87], [1.94, 13.84, 37.81], [3.88, 15.37, 36.41], [1.92, 12.63, 36.41], [0.0, 12.44, 36.41], [1.95, 13.87, 35.0], [1.94, 11.03, 34.87], [3.89, 12.5, 33.47], [1.93, 9.78, 33.45], [0.0, 15.25, 33.56], [1.94, 10.98, 32.0], [1.94, 13.8, 32.06], [3.89, 15.44, 30.76], [1.95, 12.75, 30.46], [3.89, 12.39, 30.43], [1.94, 14.33, 29.55]], "relaxed_positions_A": [[1.95, 6.58, 6.94], [1.95, 4.47, 7.72], [3.89, 1.75, 7.6], [3.9, 7.36, 7.66], [3.9, 5.29, 8.38], [1.95, 4.0, 9.84], [1.95, 1.83, 10.4], [1.95, 7.58, 10.44], [3.9, 4.77, 10.58], [3.9, 2.64, 11.19], [1.95, 1.29, 12.59], [0.0, 7.68, 13.26], [1.95, 4.88, 13.3], [3.9, 2.08, 13.34], [1.95, 8.47, 14.01], [0.0, 7.13, 15.43], [0.0, 5.0, 16.1], [1.95, 2.2, 16.13], [1.95, 7.92, 16.17], [1.95, 5.79, 16.84], [0.0, 4.45, 18.26], [0.0, 2.32, 18.93], [0.0, 8.04, 18.97], [1.95, 5.24, 19.0], [1.95, 3.11, 19.67], [0.0, 1.77, 21.09], [1.95, 8.15, 21.76], [0.0, 5.36, 21.8], [1.95, 2.56, 21.84], [1.95, 0.43, 22.51], [1.95, 7.67, 23.94], [1.95, 5.52, 24.59], [3.9, 2.66, 24.59], [3.9, 8.43, 24.68], [-0.0, 6.35, 25.35], [1.95, 4.99, 26.67], [1.95, 2.87, 27.36], [3.9, 16.88, 27.41], [-0.0, 5.76, 27.54], [3.9, 3.65, 27.98], [0.0, 15.09, 6.94], [3.9, 12.98, 7.72], [1.94, 10.26, 7.6], [1.95, 15.87, 7.66], [1.95, 13.8, 8.38], [0.0, 12.52, 9.84], [3.9, 10.35, 10.4], [0.0, 16.09, 10.44], [1.95, 13.28, 10.58], [1.95, 11.15, 11.19], [0.0, 9.81, 12.59], [1.95, 16.19, 13.26], [0.0, 13.39, 13.3], [1.95, 10.6, 13.34], [0.0, 16.98, 14.01], [1.95, 15.64, 15.43], [1.95, 13.51, 16.1], [0.0, 10.71, 16.13], [3.9, 16.43, 16.17], [0.0, 14.3, 16.84], [1.95, 12.96, 18.26], [1.95, 10.83, 18.93], [1.95, 16.55, 18.97], [3.9, 13.75, 19.0], [0.0, 11.62, 19.67], [1.95, 10.28, 21.09], [0.0, 16.67, 21.76], [1.95, 13.87, 21.8], [3.9, 11.07, 21.84], [0.0, 8.94, 22.51], [-0.0, 16.09, 23.89], [3.9, 13.98, 24.52], [1.95, 11.17, 24.75], [1.95, 16.89, 24.68], [1.95, 14.72, 25.21], [3.9, 13.36, 26.78], [3.9, 11.35, 27.55], [1.94, 8.64, 27.75], [1.95, 14.27, 27.38], [1.95, 11.95, 28.49], [1.94, 2.58, 49.06], [3.89, 3.99, 47.98], [1.94, 1.37, 47.81], [3.89, 0.95, 47.91], [1.94, 2.48, 46.39], [1.94, 16.6, 46.47], [3.89, 1.14, 44.97], [1.93, 15.43, 45.03], [3.9, 3.9, 45.02], [1.95, 16.65, 43.61], [1.94, 2.47, 43.55], [3.89, 4.0, 42.14], [1.92, 1.25, 42.14], [0.01, 1.06, 42.14], [1.95, 2.47, 40.74], [1.94, 16.65, 40.68], [3.89, 1.17, 39.27], [1.92, 15.44, 39.27], [0.01, 3.9, 39.27], [1.95, 16.65, 37.87], [1.94, 2.47, 37.81], [3.89, 4.0, 36.4], [1.92, 1.25, 36.4], [0.01, 1.06, 36.4], [1.95, 2.53, 35.02], [1.95, 16.68, 34.95], [3.89, 1.12, 33.63], [1.94, 15.36, 33.56], [0.01, 3.96, 33.57], [1.94, 16.65, 32.18], [1.95, 2.54, 32.23], [3.89, 3.88, 30.54], [1.94, 1.29, 30.92], [3.9, 1.03, 30.93], [1.95, 2.33, 29.51], [1.94, 8.25, 49.06], [3.89, 9.66, 47.98], [1.94, 7.04, 47.81], [3.89, 6.63, 47.91], [1.94, 8.16, 46.39], [1.94, 5.26, 46.47], [3.89, 6.81, 44.97], [1.93, 4.08, 45.03], [3.9, 9.57, 45.02], [1.95, 5.31, 43.61], [1.94, 8.14, 43.55], [3.89, 9.68, 42.14], [1.92, 6.93, 42.14], [0.01, 6.74, 42.14], [1.95, 8.14, 40.74], [1.94, 5.3, 40.68], [3.89, 6.84, 39.27], [1.92, 4.09, 39.27], [0.01, 9.58, 39.27], [1.95, 5.31, 37.87], [1.94, 8.14, 37.81], [3.89, 9.68, 36.4], [1.92, 6.93, 36.4], [0.01, 6.74, 36.4], [1.94, 8.15, 35.0], [1.95, 5.33, 34.94], [3.89, 6.88, 33.54], [1.91, 4.06, 33.6], [3.89, 9.61, 33.5], [1.95, 5.36, 32.12], [1.94, 8.25, 32.03], [3.89, 9.57, 30.73], [1.94, 6.63, 30.73], [3.89, 6.87, 30.66], [1.94, 5.54, 29.31], [1.94, 13.93, 49.06], [3.89, 15.34, 47.98], [1.94, 12.72, 47.81], [3.89, 12.3, 47.91], [1.94, 13.83, 46.39], [1.94, 10.93, 46.47], [3.89, 12.49, 44.97], [1.93, 9.75, 45.03], [3.9, 15.25, 45.02], [1.95, 10.98, 43.61], [1.94, 13.82, 43.55], [3.89, 15.35, 42.14], [1.92, 12.6, 42.14], [0.01, 12.41, 42.14], [1.95, 13.82, 40.74], [1.94, 10.98, 40.68], [3.89, 12.51, 39.27], [1.92, 9.77, 39.27], [0.01, 15.25, 39.27], [1.95, 10.98, 37.87], [1.94, 13.82, 37.81], [3.89, 15.35, 36.4], [1.92, 12.6, 36.4], [0.01, 12.41, 36.4], [1.95, 13.85, 35.01], [1.94, 11.02, 34.89], [3.89, 12.48, 33.46], [1.94, 9.76, 33.45], [-0.0, 15.24, 33.57], [1.94, 10.98, 32.02], [1.94, 13.82, 32.09], [3.89, 15.43, 30.76], [1.94, 12.73, 30.44], [3.89, 12.38, 30.45], [1.94, 14.32, 29.56]], "largest_force_eV_per_A": 0.038}, "notes_on_the_results": {"warnings": ["In the slab of BaTiO₃, the elements' potentials have shifted from the bulk's by amounts that differ by 0.27 eV, and their mean places its edges.", "BaTiO₃'s bare levels, and so the dipole, are those of its partly filled plane, and may be far from a real surface's. So may the line-up, where the crystals hardly bond.", "The joined cell has rearranged, moving an atom of O in BaTiO₃ by 2.6 Å, and another search could end elsewhere."]}, "run_times": ["structure search with the learned potential PET-MAD and D3 (185 atoms): 538 s on 16 vCPUs (AMD EPYC).", "r²SCAN+rVV10 potentials and edges of a bulk crystal in our DFT code, 2 runs (5 atoms): 8 to 16 s each on 16 vCPUs (AMD EPYC, Intel Xeon).", "HSE06 band edges of a bulk crystal in our DFT code (5 atoms): 61 s on 16 vCPUs (AMD EPYC).", "HSE06 band edges of a bulk crystal in our DFT code (5 atoms): 6 s on 16 vCPUs (AMD EPYC).", "r²SCAN+rVV10 relaxation of a slab in our DFT code, 3 runs (80 to 185 atoms): 100 to 1,073 s each on 16 vCPUs (AMD EPYC, Intel Xeon).", "r²SCAN+rVV10 single point of a slab in our DFT code, 3 runs (80 to 185 atoms): 161 to 365 s each on 16 vCPUs (AMD EPYC, Intel Xeon)."]}